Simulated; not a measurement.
{"film": "amorphous In–Ga–Zn oxide (In:Ga:Zn = 2:1:1)", "defect": "an oxygen vacancy", "series": "Oxygen vacancies in amorphous In–Ga–Zn oxide (In:Ga:Zn = 2:1:1), from site to site", "method": "Plane-wave PAW DFT in our DFT code, at the one k-point (¼, ¼, ¼) and at the film's own fixed lattice. r²SCAN found the structures, with the middle of a smooth cutoff at 330 eV in the searches and then at 540 eV. HSE06, DD-PBE0 and HISS are single points at those structures, at 510 eV. DD-PBE0 has 1/ε∞ = 0.267 of exact exchange, by the film's calculated ε∞, and HISS is a double range-separated hybrid. An even number of electrons was relaxed without spin, and then tested for a lower magnetic state in r²SCAN, but in the hybrids only at saddles with a narrow gap. \"HSE06, relaxed\" is no single point, but has each structure converged again in HSE06. At each charge DFT relaxed starting structures about the site, and for a full shell that stayed there a learned potential proposed more. The lowest form at the site was taken, which needn't be the lowest in the cell. Where hops were searched, it then settled, step by step, into any lower minimum that it reaches with its electrons kept, either over less than 0.2 eV or, if that minimum is no hop away, by a way no higher than its lowest hop. Values are for the settled form unless they say otherwise. A vacancy lies at that O site of the perfect film which is left over when all O are matched to those by the least movement, so it can move while trapped electrons stay on some of the same metals. An ionised one often settles at another site, and its main level then includes that move. Annealing, which wasn't done, would let an ionised one find lower sites and the glass close up further about it, and so raise its levels. A hop moves an O or H by over 1.5 Å to another site, or changes what an H is bonded to. It keeps any trapped electrons at every minimum and saddle on its way, and in r²SCAN has a barrier back of at least 0.15 eV. Its barrier is r²SCAN's highest saddle over the start, with no zero-point energy or correction for images. Where it has several, those within 0.1 eV of that one were tested too, and some lower ones, as where its prefactor is large. Its rate adds the waiting time over any of them that lengthens the wait by a quarter or more in some method. An untested one may still be the slowest. A rate is along that one way, and counts no time in any minimum but the start. A hop's end may fall further. A single hop may be undone, so these aren't the activation energies of diffusion. Climbing-image nudged elastic bands (NEBs) ran towards the likeliest neighbouring minima. A saddle was sought at each hump, and any that converged was relaxed down both sides, until saddles, or NEBs with no hump, joined the two ends, or a few rounds had run. The lowest hops found are given, with each sort of end in turn. Rates are from harmonic transition-state theory with quantum modes and no thermal expansion, times Skodje and Truhlar's tunnelling factor for a parabolic barrier. A prefactor is one saddle's rate divided by exp(−barrier/kT), so it includes the zero-point energy, which the barrier leaves out. Every method's rate has r²SCAN's prefactor, in which any other mode within 15 cm⁻¹ of zero counts as 15. The modes are the whole cell's, at the lower cutoff. Structures and charges are r²SCAN's. In, Ga and Zn count as bonded to O within 2.65, 2.35 and 2.5 Å, and to H within 2.45, 2.2 and 2.25. A bond to O is broken or made if it passes that by 0.15 Å on both sides. Coordinates are in Å from the O, the vacant site, the H or the middle of two H.", "film's_making": "The film is modelled by 8 cubic, periodic and stoichiometric cells of 171 atoms, with no surface and no hydrogen of their own. A learned potential cooled each from a melt, at 10 K/ps from 1,900 to 700 K, at no pressure. r²SCAN relaxed the cells to zero pressure, though a cube keeps a shear stress of about 1 GPa, and aged them: it put a vacancy (neutral, and +2) or a proton at each O, or a hydride beside each metal atom, relaxed, undid that and relaxed again, and kept any form that was over 0.04 eV lower with no O–O or metal–metal bond. A wider search can still find lower ones. A sputtered or ALD film isn't made so, and its structure may differ.", "known_errors": "At 34 sites r²SCAN's search was repeated with twice the effort and another seed. Of their 50 lowest barriers, 37 stayed within 0.05 eV. The rest moved by a median of 24%, and three several-fold, mostly as the defect began in another form. At the full cutoff and with opposite finite differences, 12 hops' r²SCAN prefactors moved by 0.08 of a decade (root mean square; 20%), but the harmonic approximation itself wasn't tested. Converged again in cells eight times as large, in r²SCAN at the lower cutoff, 61 barriers moved by 0.10 eV (root mean square; 12% of their mean), and most where the defect rearranges the film widely. Nine more had saddles whose filled level lay over r²SCAN's conduction edge or within 0.3 eV of it, and at least four of those ionised. Even with their electrons kept at the defect, the nine fell by 25% on average (17% in HSE06 at those structures), and two by over 75%. At the same structures, 31 r²SCAN barriers differed in VASP by 0.05 eV (root mean square; 6%). Against the RPA at the same structures, 36 barriers of defects with H were on average 12% lower in r²SCAN, and 7 to 8% in HSE06 and DD-PBE0, while HISS's scattered by 12%. For 24 of bare vacancies, the root mean square difference was 5% in HSE06 and DD-PBE0, 10% in r²SCAN and 14% in HISS. ", "lab_check": "We found no measured barrier or rate that is known to be this defect's, so these values are unchecked. Models of films' anneals and transistors' drift that were built on like calculations have missed their tests against measurements.", "cell": {"atoms": "In36 Ga18 Zn18 O99", "side_Å": 13.19, "film's_density_g/cm³": 6.1}, "site": "cell 5, site 170 (InGaZn), an O that was chosen at random, apart from its cell's others", "charges": [{"charge": "+2", "start": {"vacant_O_site_in_the_perfect_film,_which_isn't_the_chosen_one": {"its_metals_(and_how_many_O_each_has)": "Ga at 1.92 Å (4 O), Zn at 2.03 Å (4 O), Zn at 2.13 Å (4 O), In at 2.14 Å (5 O)", "Bader_charge_e": -1.3, "electron's_potential_energy_over_the_mean_at_O_eV": -0.14}}, "search": "23 relaxations at neighbouring places, 77 NEBs and 88 saddles, after pooling with another search in this cell", "hops": [{"hop": "the vacancy moves", "saddles_on_the_way": 3, "at_the_highest": "a rearrangement on the way", "film's_change": {"furthest_move": "O by 1.93 Å", "move_over_0.5_Å": "10 O, 2 Zn and 1 In", "bonds_broken": "4 In–O, 1 Ga–O and 3 Zn–O", "bonds_made": "3 In–O, 1 Ga–O and 2 Zn–O"}, "saddle": {"its_unstable_mode_moves_most": "O", "moving_O's_metals": "In at 2.06 Å (5 O), In at 2.09 Å (5 O)", "atoms_within_3.5_Å_of_the_moving_O_xyz": "O 0.00 0.00 0.00; In -0.02 -1.77 -1.05; In 1.52 1.12 -0.89; Ga 0.44 -1.45 1.94; O -1.08 -2.19 0.97; O 1.51 -0.70 -2.24; O 1.11 2.57 0.67; In -2.80 -0.96 0.73; O 0.01 -0.08 3.07; O -0.57 2.68 -1.39; O 2.19 -1.74 1.31; In -2.27 1.49 -1.58; In 0.53 1.87 2.64; O -3.10 -0.41 -1.32", "imaginary_wavenumber_cm⁻¹": 122}, "end": {"metals_about_the_emptied_site": "InZn2"}, "end_over_the_start_eV": {"r²SCAN": 0.2, "HSE06": 0.16, "DD-PBE0": 0.15, "HISS": 0.08, "HSE06, relaxed": 0.15}, "barrier_eV": {"r²SCAN": 0.49, "HSE06": 0.36, "DD-PBE0": 0.34, "HISS": 0.21, "HSE06, relaxed": 0.35}, "barrier's_range_across_methods": {"eV": 0.28, "percent_of_their_mean": 81}, "zero-point_change_eV": 0.07, "rates": {"100 °C": {"prefactor_THz": 0.065, "log10_of_the_rate_per_second": {"r²SCAN": 4.1, "HSE06": 6.0, "DD-PBE0": 6.2, "HISS": 7.9, "HSE06, relaxed": 6.1}, "range_in_decades": 3.8}, "250 °C": {"prefactor_THz": 0.087, "log10_of_the_rate_per_second": {"r²SCAN": 6.2, "HSE06": 7.5, "DD-PBE0": 7.7, "HISS": 8.9, "HSE06, relaxed": 7.6}, "range_in_decades": 2.7}, "400 °C": {"prefactor_THz": 0.098, "log10_of_the_rate_per_second": {"r²SCAN": 7.3, "HSE06": 8.3, "DD-PBE0": 8.4, "HISS": 9.4, "HSE06, relaxed": 8.4}, "range_in_decades": 2.1}}}, {"hop": "the vacancy moves", "saddles_on_the_way": 7, "at_the_highest": "a rearrangement on the way", "film's_change": {"furthest_move": "O by 2.34 Å", "move_over_0.5_Å": "9 O, 2 Zn, 1 Ga and 4 In", "bonds_broken": "3 In–O, 2 Ga–O and 4 Zn–O", "bonds_made": "2 In–O, 1 Ga–O and 6 Zn–O"}, "saddle": {"its_unstable_mode_moves_most": "O", "moving_O's_metals": "Zn at 2.01 Å (4 O), In at 2.05 Å (4 O), In at 2.42 Å (5 O)", "atoms_within_3.5_Å_of_the_moving_O_xyz": "O 0.00 0.00 0.00; Zn -0.19 -1.14 -1.65; In -0.90 1.84 -0.13; In 1.61 -1.58 0.86; O 1.06 -2.42 -0.90; Zn -2.60 -0.88 0.83; O 0.70 0.03 -2.90; O -2.85 1.09 0.36; O 2.50 -0.22 2.19; In 2.18 1.22 -2.21; O -1.95 -1.19 2.55; O -1.11 2.56 -2.11", "imaginary_wavenumber_cm⁻¹": 78}, "end": {"metals_about_the_emptied_site": "In2Ga"}, "end_over_the_start_eV": {"r²SCAN": 0.65, "HSE06": 0.54, "DD-PBE0": 0.51, "HISS": 0.39, "HSE06, relaxed": 0.52}, "barrier_eV": {"r²SCAN": 0.91, "HSE06": 0.88, "DD-PBE0": 0.88, "HISS": 0.89, "HSE06, relaxed": 0.88}, "barrier's_range_across_methods": {"eV": 0.03, "percent_of_their_mean": 3}, "zero-point_change_eV": 0.02, "rates": {"100 °C": {"prefactor_THz": 1.2, "log10_of_the_rate_per_second": {"r²SCAN": -0.2, "HSE06": 0.1, "DD-PBE0": 0.2, "HISS": 0.0, "HSE06, relaxed": 0.1}, "range_in_decades": 0.3}, "250 °C": {"prefactor_THz": 1.3, "log10_of_the_rate_per_second": {"r²SCAN": 3.4, "HSE06": 3.6, "DD-PBE0": 3.6, "HISS": 3.5, "HSE06, relaxed": 3.6}, "range_in_decades": 0.2}, "400 °C": {"prefactor_THz": 1.3, "log10_of_the_rate_per_second": {"r²SCAN": 5.3, "HSE06": 5.5, "DD-PBE0": 5.5, "HISS": 5.5, "HSE06, relaxed": 5.5}, "range_in_decades": 0.2}}}, {"hop": "the vacancy moves", "saddles_on_the_way": 6, "film's_change": {"furthest_move": "O by 1.57 Å", "move_over_0.5_Å": "6 O, 4 Zn, 1 Ga and 1 In", "bonds_broken": "3 In–O, 2 Ga–O and 5 Zn–O", "bonds_made": "2 In–O and 4 Zn–O"}, "saddle": {"its_unstable_mode_moves_most": "O", "moving_O's_metals": "Zn at 1.93 Å (4 O), In at 2.03 Å (4 O)", "atoms_within_3.5_Å_of_the_moving_O_xyz": "O 0.00 0.00 0.00; Zn -0.27 -1.82 0.60; In 1.42 1.43 -0.18; Zn 1.55 -1.45 -1.81; O -2.11 -2.02 -0.26; Zn -2.80 -0.29 -0.89; O -1.77 -0.14 -2.52; Ga -2.11 1.79 1.37; O -0.03 -1.93 2.51; O 0.98 2.16 -2.13; O 0.77 3.26 0.53; O 2.38 -2.38 -0.41; O 3.35 0.53 0.04", "imaginary_wavenumber_cm⁻¹": 164}, "end": {"metals_about_the_emptied_site": "InGaZn"}, "end_over_the_start_eV": {"r²SCAN": 0.6, "HSE06": 0.42, "DD-PBE0": 0.37, "HISS": 0.06, "HSE06, relaxed": 0.42}, "barrier_eV": {"r²SCAN": 1.12, "HSE06": 0.98, "DD-PBE0": 0.96, "HISS": 0.77, "HSE06, relaxed": 0.95}, "barrier's_range_across_methods": {"eV": 0.35, "percent_of_their_mean": 36}, "zero-point_change_eV": 0.05, "rates": {"100 °C": {"prefactor_THz": 0.54, "log10_of_the_rate_per_second": {"r²SCAN": -3.3, "HSE06": -1.6, "DD-PBE0": -1.3, "HISS": 1.4, "HSE06, relaxed": -1.1}, "range_in_decades": 4.7}, "250 °C": {"prefactor_THz": 0.75, "log10_of_the_rate_per_second": {"r²SCAN": 1.1, "HSE06": 2.4, "DD-PBE0": 2.6, "HISS": 4.5, "HSE06, relaxed": 2.7}, "range_in_decades": 3.3}, "400 °C": {"prefactor_THz": 0.87, "log10_of_the_rate_per_second": {"r²SCAN": 3.6, "HSE06": 4.6, "DD-PBE0": 4.7, "HISS": 6.2, "HSE06, relaxed": 4.8}, "range_in_decades": 2.6}}}]}, {"charge": "0", "start": {"vacant_O_site_in_the_perfect_film": {"its_metals_(and_how_many_O_each_has)": "Ga at 1.81 Å (4 O), Zn at 1.95 Å (4 O), In at 2.04 Å (5 O)", "Bader_charge_e": -1.27, "electron's_potential_energy_over_the_mean_at_O_eV": 0.2}, "trapped_electrons": {"of_the_highest_filled_level": "Ga with 3 O has 18% (and gains 0.59 e), In with 4 O has 17% (and gains 0.55 e)", "closest_of_those_metals": "Ga–In at 2.75 Å, against 3.49 in the perfect film"}}, "search": "12 relaxations at neighbouring places, 18 NEBs and 18 saddles", "ionising": "It can give electrons to the conduction band. In r²SCAN the lowest such way found has its top 0.78 eV over the start. That is only an upper bound, and has no rate, since the band lies well over its true edge at this k-point. That way is lower than any hop that was found at this charge, so in r²SCAN it would probably ionise first.", "hops": [{"hop": "the vacancy moves", "saddles_on_the_way": 1, "film's_change": {"furthest_move": "O by 2.64 Å", "move_over_0.5_Å": "3 O", "bonds_broken": "2 In–O, 1 Ga–O and 1 Zn–O", "bonds_made": "2 In–O and 2 Ga–O"}, "saddle": {"its_unstable_mode_moves_most": "O", "moving_O's_metals": "Zn at 1.84 Å (4 O), Ga at 1.90 Å (5 O), Ga at 1.95 Å (4 O)", "atoms_within_3.5_Å_of_the_moving_O_xyz": "O 0.00 0.00 0.00; Zn -1.38 1.18 0.30; Ga 1.29 -1.26 0.59; Ga 1.19 1.31 -0.81; O 2.49 0.16 -0.05; O 0.29 2.65 0.27; O 1.06 -2.44 -0.82; O 0.23 -1.65 2.31; O -2.82 0.52 -1.19; In -0.13 0.20 3.20; In -1.27 1.54 -2.63; O -2.17 -2.51 -0.56", "imaginary_wavenumber_cm⁻¹": 92}, "end": {"trapped_electrons": {"of_the_highest_filled_level": "In with 4 O has 22% (and gains 0.74 e), Zn with 3 O has 15% (and gains 0.33 e)", "closest_of_those_metals": "In–Zn at 2.62 Å, against 3.22 in the perfect film"}, "metals_about_the_emptied_site": "InGaZn"}, "end_over_the_start_eV": {"r²SCAN": -0.02, "HSE06": -0.05, "DD-PBE0": -0.04, "HISS": -0.06}, "barrier_eV": {"r²SCAN": 1.84, "HSE06": 1.99, "DD-PBE0": 2.06, "HISS": 2.3, "HSE06, relaxed": 1.92}, "barrier's_range_across_methods": {"eV": 0.45, "percent_of_their_mean": 22}, "zero-point_change_eV": -0.04, "rates": {"100 °C": {"prefactor_THz": 230.0, "log10_of_the_rate_per_second": {"HSE06": -12.5, "DD-PBE0": -13.4, "HISS": -16.6, "HSE06, relaxed": -11.6}, "range_in_decades": 5.1}, "250 °C": {"prefactor_THz": 230.0, "log10_of_the_rate_per_second": {"HSE06": -4.8, "DD-PBE0": -5.4, "HISS": -7.8, "HSE06, relaxed": -4.1}, "range_in_decades": 3.6}, "400 °C": {"prefactor_THz": 230.0, "log10_of_the_rate_per_second": {"HSE06": -0.5, "DD-PBE0": -1.0, "HISS": -2.8, "HSE06, relaxed": 0.0}, "range_in_decades": 2.8}}, "notes": ["At the saddle, in r²SCAN, the highest filled level lies over the conduction edge or within 0.3 eV of it, so in a larger cell the band may take its electrons.", "At the end, relaxing in HSE06 led to another structure, with a move of 0.8 Å, so that has no value."]}]}], "note_on_the_runs": "A run of rough relaxations has up to four, with the time of all and the steps of the longest.", "run_times": ["rough r²SCAN relaxations of a search, in our DFT code, 12 runs (170 atoms): 280 to 633 s each on 8 vCPUs (AMD EPYC, Intel Xeon).", "rough r²SCAN bands, with their saddles and descents, in our DFT code, 95 runs (170 atoms): 111 to 1,911 s each on 8 vCPUs (AMD EPYC, Intel Xeon).", "a rough r²SCAN saddle and its descents, in our DFT code, 6 runs (170 atoms): 391 to 717 s each on 4 vCPUs (AMD EPYC 9755).", "r²SCAN saddle search and single point, in our DFT code, 5 runs (170 atoms): 327 to 529 s each on 8 vCPUs (AMD EPYC, AMD EPYC 9755, Intel Xeon).", "single points in HSE06, DD-PBE0, HISS, with the search for lower states, in our DFT code, 2 runs (170 atoms): 40 to 55 s each on one H100.", "HSE06 saddle search and single point, in our DFT code (170 atoms): 35 s on one H100.", "r²SCAN relaxation and single point, in our DFT code, 4 runs (170 atoms): 271 to 404 s each on 8 vCPUs (AMD EPYC, AMD EPYC 9755, Intel Xeon).", "HSE06 relaxation and single point, in our DFT code (170 atoms): 22 s on one H100.", "the whole cell's rough r²SCAN force constants, by finite differences, in our DFT code, 5 runs (170 atoms): 183 to 238 s each on one H200.", "the whole cell's rough r²SCAN force constants, by finite differences, in our DFT code, 3 runs (170 atoms): 183 to 217 s each on one H100.", "single points in HSE06, DD-PBE0, HISS, with the search for lower states, in our DFT code, 6 runs (170 atoms): 40 to 126 s each on one H200.", "HSE06 saddle search and single point, in our DFT code, 3 runs (170 atoms): 36 to 83 s each on one H200.", "HSE06 relaxation and single point, in our DFT code, 3 runs (170 atoms): 22 to 32 s each on one H200.", "single points in r²SCAN, HSE06, DD-PBE0, HISS, with the search for lower states, in our DFT code, 3 runs (170 atoms): 44 to 66 s each on one H100."]}